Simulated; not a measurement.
{"formula": "SrLa3V4O16", "space_group": "P-4m2", "property": "orbital make-up of the electronic states", "method": {"name": "r²SCAN, with Löwdin's projections of the states", "program": "our DFT code", "known_error": "In our tests on 61 crystals, our DFT code and VASP agreed within 0.05 eV on a centre and 1 point on a share nine times in ten, but another choice of orbitals often changes a share by 10 to 60% of itself, and typically moves a centre by 0.1 eV, or by 0.3 for an early metal's d and 0.7 for a metal's p."}, "notes": ["Our DFT code projects the states on free atoms' orbitals, made orthogonal by Löwdin's method, and our own script averages over energy, so counts and shares are approximate.", "A shell's centre is the mean energy of the middle 80% of its filled states, over all its element's atoms, and its marks are the means around their 10% and 90% points. Its count includes its share of the bonds, so a formally empty shell has one too.", "What a shell has below the lowest energy that is counted, as in the 2s bands of N, O and F, is left out, so its count can be short.", "Energies are from the Fermi level, and states are counted down to −12 eV. A shell may have gaps between its marks, so its centre is a mean and needn't be a level. Weight in a distant band can pull a mark far out, and the centre too.", "Densities of states are of both spins, and are converged to about 5%, except beside narrow peaks and in dips. Those at the Fermi level are averaged over about 0.1 eV, so beside a steep edge they take in its tail.", "The rest of the states lies in shells that aren't named, such as most elements' outer s, or in no orbital, as between the atoms. Most metals' empty p shells aren't projected on, so their neighbours' counts and shares take in part of that weight.", "The empty d shell of Sr is projected on for the shares, and not for the counts.", "The d shells of Sr and La are wide enough to take in part of the neighbours' states, so their weight in the filled states and at the Fermi level can be too high.", "The f shell of La is empty in the free atom, so its count is mixed in from other states, and its weight in the filled states and at the Fermi level depends much on the projection.", "The remaining notes are on the crystal's structure and ground state.", "Without a U, r²SCAN can turn an insulating oxide or halide with moments into a metal.", "r²SCAN can give a metal moments that are too large, or that the real one lacks, and can choose the wrong order."], "caution": "The crystal's structure or ground state is in some doubt; see the notes after the results.", "structure": {"cell": {"a": 7.488, "c": 6.569}, "sites": [["Sr", "1a", 0, 0, 0], ["La", "1c", 0.5, 0.5, 0.5], ["La", "2g", 0, 0.5, 0.2433], ["V", "1b", 0.5, 0.5, 0], ["V", "1d", 0, 0, 0.5], ["V", "2g", 0, 0.5, 0.7439], ["O", "4j", 0.1808, 0, 0.6589], ["O", "4j", 0.3257, 0, 0.0909], ["O", "4k", 0.1778, 0.5, 0.5774], ["O", "4k", 0.3234, 0.5, 0.1651]], "relaxed_in": "r²SCAN", "starting_structure": "a guess, made by putting other elements into another crystal's structure, and relaxing or resizing it with learned potentials"}, "values": {"filled_shells": {"La 5d": {"electrons_per_atom": 1.1, "centre_eV": -2.33, "lower_mark_eV": -3.4, "upper_mark_eV": -0.9}, "La 4f": {"electrons_per_atom": 0.2, "centre_eV": -1.42, "lower_mark_eV": -2.8, "upper_mark_eV": -0.4}, "V 3d": {"electrons_per_atom": 2.9, "centre_eV": -2.75, "lower_mark_eV": -3.4, "upper_mark_eV": -1.9}, "O 2p": {"electrons_per_atom": 4.7, "centre_eV": -1.71, "lower_mark_eV": -3.2, "upper_mark_eV": -0.4}}, "states_at_the_fermi_level_per_eV_per_atom": 0.39, "mean_states_per_eV_per_atom_in_ranges_from_the_fermi_level": {"−1.5 to 0 eV": 0.98, "−0.3 to 0 eV": 0.75, "0 to 0.3 eV": 0.14, "0 to 1.5 eV": 0.028}, "shares_at_the_fermi_level_percent": {"O 2p": 97, "La 4f": 1, "the rest": 1}, "states_at_the_fermi_level_per_eV_per_atom_of_its_element": {"Sr 4d": 0.015, "La 5d": 0.012, "La 4f": 0.019, "V 3d": 0.006, "O 2p": 0.57}}, "ground_state": {"method": "r²SCAN", "program": "our DFT code", "energy_above_hull_meV_per_atom": 65, "magnetic_order": "ferromagnetic", "kind_of_order_is_decided_in_this_method": false}, "notes_on_the_results": {"notes": ["Within 1.5 eV of the Fermi level the density of states, per eV and atom and averaged over about 0.1 eV, is highest (1.31) at −0.85 eV. Within 1.5 eV of the Fermi level it is lowest (0.000) at the upper end of that range.", "The remaining notes are on the crystal's structure and ground state.", "The magnetic order is undecided, since a rougher run with opposed spins, which are slight within the atomic spheres, ended near or below parallel spins and wasn't followed up.", "The ground state's Fermi level lies about 0.1 eV below a gap of about 3.4 eV, with 1 hole between them for every 24 atoms. A functional without exact exchange, or a high symmetry, can spread out a carrier that the real crystal traps."]}, "run_times": {"this_property": ["Our DFT code, r²SCAN single point with density of states, 2 runs (24 atoms, 150 k-points, 810-point k-mesh for the density of states, spin-polarised): 2.5 min each on 16 vCPUs (AMD EPYC).", "Of these, the runs added for the analysis of the shells (methods run: r²SCAN) used 40 vCPU-minutes.", "Of these, the runs added for the analysis of the Fermi level (methods run: r²SCAN) used 40 vCPU-minutes.", "A calculation may also rest on runs that weren't added for it."]}}